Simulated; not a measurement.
{"material": "Cm AlGa₃N₄(010) [wurtzite (11-20)] on P-4m2 AlInP₂(100) [zincblende (110)]", "family": "junctions of semiconductors and insulators", "design": {"substrate": "AlInP2", "film": "AlGa3N4", "fit": 1}, "method": "One abrupt interface between two stoichiometric slabs in vacuum, at 0 K, with the film strained to the substrate. Indices are on the axes of each space group's standard setting. Each crystal was relaxed beforehand in r²SCAN+rVV10 in VASP. The learned potential PET-MAD ranked its faces and endings, and with D3 chose the arrangement, and but for magnetic metals and some other magnets set the film's thinning and inner displacements and each slab's far face, which DFT holds as they are. r²SCAN+rVV10 in our DFT code (PAW, 480 eV, dipole correction) relaxed up to 6 Å on each side of the interface, and the same atoms of each slab alone, for up to three pairs of endings. The values are those of the pair with the highest work of separation less the cost of its two cuts, which is the potential's less what the bare slabs gain in DFT. Band edges are those of the unstrained bulk crystals in HSE06, plus any spin–orbit shift from r²SCAN in VASP, lined up by the atoms' potentials in each slab's middle, and followed to the interface along any field there.", "check_against_measurements": {"summary": "The valence offsets were compared with published measurements on 103 pairs, whatever face was measured, and the conduction offsets on 40, many of them derived from measured gaps. They were 0.91 and 0.93 eV off (root mean square). Half of the valence offsets were within 0.38 eV, but 19 missed by over 1 eV, and the worst by 3.9 eV. Sorted afterwards, those with a face that is said to be made neutral by a partly filled plane, or with a warning of a field, did no better than predicting no change, and those with a gap of over 6 eV were about 1.2 eV off. The work and the dipole are unchecked. About a fifth of the library was added after this comparison: most of its magnets, ordered alloys and semimetals, every crystal of over 24 atoms, and those with Pr, Nd or a noble gas.", "properties": {"valence offset": {"bar": "missed, with a mean error in a change of 0.92 eV, against a bar of 0.35 and 1.76 for predicting no change", "least_change_taken_as_resolved": "0.95 eV"}, "conduction offset": {"bar": "missed, with a mean error in a change of 0.70 eV, against a bar of 0.35 and 1.42 for predicting no change", "least_change_taken_as_resolved": "0.95 eV"}}}, "known_limit": "Our DFT code often warns that a k-mesh, which is shifted off Γ, lacks the crystal's symmetry. For 107 bulk crystals with that warning, the HSE06 gaps were within 0.1 eV of VASP's. Its effect on the slabs is untested.", "warnings": ["Under this face, AlInP₂'s ordered cell has planes with unlike shares of In and Al, where a random alloy's are alike. So its bare levels and the values belong to this ordering and ending, and needn't be the alloy's.", "AlInP₂ is a small ordered cell, which stands for a crystal whose mixed atoms are usually disordered. Its gap and band edges may differ from a random one's by a few tenths of an eV.", "AlGa₃N₄ is a small ordered cell, which stands for a crystal whose mixed atoms are usually disordered. Its gap and band edges may differ from a random one's by a few tenths of an eV.", "Nothing tests how far the two crystals would react in time, or whether this interface could be grown. Other faces, endings or oxygen contents can give very different values."], "caution": "Some of these results are doubtful; see the notes after them.", "substrate": {"formula": "AlInP2", "space_group": "P-4m2", "lattice_lengths_A": [4.0, 4.0, 5.688], "face": "(100)", "cells_in_the_ending": 1, "outer_planes_before_relaxing": "AlP, InP at 2.0 Å", "on_the_relaxed_bare_face": "each element's outermost atom lies at a depth of 0.0 Å for P, 0.7 Å for Al and 2.1 Å for In", "hse06_gap_eV": 2.19, "r2scan_rvv10_gap_without_spin_orbit_coupling_eV": 1.84, "spin_orbit_coupling_included": true, "bare_ionisation_energy_eV": 5.94, "bare_electron_affinity_eV": 3.76}, "film": {"formula": "AlGa3N4", "space_group": "Cm", "lattice_lengths_A": [11.642, 3.161, 5.475], "face": "(010)", "cells_in_the_ending": 1, "outer_planes_before_relaxing": "AlGa₃N₄, AlGa₃N₄ at 1.6 Å", "on_the_relaxed_bare_face": "each element's outermost atom lies at a depth of 0.0 Å for N, 0.2 Å for Ga and 0.3 Å for Al", "note": "The lattice lengths are the unstrained crystal's, and the bare levels the strained film's.", "hse06_gap_eV": 3.73, "r2scan_rvv10_gap_without_spin_orbit_coupling_eV": 2.87, "spin_orbit_coupling_included": true, "bare_ionisation_energy_eV": 6.7, "bare_electron_affinity_eV": 2.97}, "fit": "2 cells of AlGa₃N₄(010) on 5 of AlInP₂(100), with [001] along [001], in 113.7 Å² and 292 atoms; the film is strained by +3.9% and −2.7% in the plane and −0.5% along its normal", "values": {"valence_offset_eV": -1.46, "conduction_offset_eV": 0.08, "work_of_separation_J_per_m2": 1.55, "shortest_distance_across_A": 1.79, "interface_dipole_eV": -0.71, "alignment": "between types I and II, as the two conduction edges are nearly level"}, "standard_errors": {}, "definitions": {"valence_offset_eV": "The film's valence edge less the substrate's.", "conduction_offset_eV": "The film's conduction edge less the substrate's.", "work_of_separation_J_per_m2": "The energy to part the interface into two relaxed slabs, with the film still strained.", "shortest_distance_across_A": "The shortest distance between an atom of the substrate and one of the film.", "interface_dipole_eV": "How far joining raises the film's levels against the substrate's, from where a common vacuum level puts them."}, "search": ["the learned potential PET-MAD, with D3's dispersion, relaxed 32 placings of 2 pairs of endings, and has a work of separation of 1.54 J/m² for this one", "AlInP₂ ends, before relaxing and in one cell of its face, in AlP, InP at 2.0 Å", "AlGa₃N₄ ends, before relaxing and in one cell of its face, in AlGa₃N₄, AlGa₃N₄ at 1.6 Å", "AlInP₂'s indices are on its ordered cell's axes, and its (100) is the (110) face of its parent zincblende", "AlGa₃N₄'s indices are on its ordered cell's axes, and its (010) is the (11-20) face of its parent wurtzite"], "other_endings": ["in the same DFT with AlInP₂ ending in InP, AlP at 2.0 Å, which ranks 0.43 J/m² behind: valence offset −1.14 eV, conduction offset +0.40 eV, dipole −0.22 eV and work of separation 1.13 J/m², with a bare ionisation energy of 5.78 eV for AlInP₂ and N–P nearest across (its joined cell's furthest atom, of P, moved 0.71 Å)"], "bonding": "shortest distance across 1.79 Å (N–P, the film's atom first); contacts within 1.17 times their covalent radii and 0.7 Å of both atoms' shortest: N–P 1.8 per nm² at 1.79–1.84 Å, N–Al 4.4 per nm² at 1.86–1.92 Å, Ga–P 3.5 per nm² at 2.29–2.34 Å, Ga–Al 0.9 per nm² at 2.49 Å", "structure": {"cell_A": [[0.0, 5.688, 0.0], [-19.998, 0.0, 0.0], [0.0, 0.0, 50.4]], "symbols": "In P Al P In P Al P In P Al P In P Al P In P Al P In P Al P In P Al P In P Al P In P Al P In P Al P In P Al P In P Al P In P Al P In P Al P In P Al P In P Al P In P Al P In P Al P In P Al P In P Al P In P Al P In P Al P In P Al P In P Al P In P Al P Ga Ga Ga Al N N N N Ga Ga Ga Al N N N N Ga Ga Ga Al N N N N Ga Ga Ga Al N N N N Ga Ga Ga Al N N N N Ga Ga Ga Al N N N N Ga Ga Ga Al N N N N Ga Ga Ga Al N N N N Ga Ga Ga Al N N N N Ga Ga Ga Al N N N N Ga Ga Ga Al N N N N Ga Ga Ga Al N N N N Ga Ga Ga Al N N N N Ga Ga Ga Al N N N N Ga Ga Ga Al N N N N Ga Ga Ga Al N N N N Ga Ga Ga Al N N N N Ga Ga Ga Al N N N N Ga Ga Ga Al N N N N Ga Ga Ga Al N N N N Ga Ga Ga Al N N N N Ga Ga Ga Al N N N N Ga Ga Ga Al N N N N Ga Ga Ga Al N N N N", "substrate_atoms": 100, "positions_from_the_learned_potential_A": [[-16.0, 5.27, 7.21], [-14.0, 3.94, 6.63], [-14.0, 2.82, 8.72], [-16.0, 1.53, 8.77], [-16.0, 5.67, 10.81], [-14.0, 4.11, 10.76], [-14.0, 2.84, 12.78], [-16.0, 1.55, 12.78], [-16.0, 0.0, 14.78], [-14.0, 4.14, 14.78], [-14.0, 2.84, 16.78], [-16.0, 1.55, 16.78], [-16.0, 0.0, 18.78], [-14.0, 4.14, 18.78], [-13.95, 2.82, 20.75], [-16.01, 1.62, 20.7], [-16.09, 5.48, 22.39], [-13.98, 4.16, 22.71], [-14.69, 3.04, 24.64], [-15.96, 1.19, 24.46], [-12.0, 5.27, 7.21], [-10.0, 3.94, 6.63], [-10.0, 2.82, 8.72], [-12.0, 1.53, 8.77], [-12.0, 5.67, 10.81], [-10.0, 4.11, 10.76], [-10.0, 2.84, 12.78], [-12.0, 1.55, 12.78], [-12.0, 0.0, 14.78], [-10.0, 4.14, 14.78], [-10.0, 2.84, 16.78], [-12.0, 1.55, 16.78], [-12.0, 0.0, 18.78], [-10.0, 4.14, 18.78], [-10.0, 2.9, 20.81], [-11.97, 1.55, 20.78], [-12.05, 0.15, 22.89], [-9.98, 4.29, 22.79], [-10.23, 3.08, 24.77], [-12.15, 1.86, 24.79], [-8.01, 5.27, 7.21], [-6.0, 3.94, 6.63], [-6.0, 2.82, 8.72], [-8.0, 1.53, 8.77], [-8.0, 5.67, 10.81], [-6.0, 4.11, 10.76], [-6.0, 2.84, 12.78], [-8.0, 1.55, 12.78], [-8.0, 0.0, 14.78], [-6.0, 4.14, 14.78], [-6.0, 2.84, 16.78], [-8.0, 1.55, 16.78], [-8.0, 0.0, 18.78], [-6.0, 4.14, 18.78], [-6.01, 2.83, 20.79], [-8.01, 1.56, 20.82], [-7.93, 0.08, 22.86], [-6.01, 4.03, 22.86], [-5.84, 2.8, 24.91], [-8.03, 1.54, 25.04], [-4.01, 5.27, 7.21], [-2.0, 3.94, 6.63], [-2.0, 2.82, 8.72], [-4.0, 1.53, 8.77], [-4.0, 5.67, 10.81], [-2.0, 4.11, 10.76], [-2.0, 2.84, 12.78], [-4.0, 1.55, 12.78], [-4.0, 0.0, 14.78], [-2.0, 4.14, 14.78], [-2.0, 2.84, 16.78], [-4.0, 1.55, 16.78], [-4.0, 0.0, 18.78], [-2.0, 4.14, 18.78], [-2.04, 2.79, 20.74], [-4.04, 1.49, 20.86], [-3.97, 5.55, 22.83], [-1.95, 4.1, 22.68], [-1.51, 3.35, 24.91], [-4.15, 0.97, 25.13], [-0.01, 5.27, 7.21], [-18.0, 3.94, 6.63], [-18.0, 2.82, 8.72], [-0.0, 1.53, 8.77], [-20.0, 5.67, 10.81], [-18.0, 4.11, 10.76], [-18.0, 2.84, 12.78], [0.0, 1.55, 12.78], [0.0, 0.0, 14.78], [-18.0, 4.14, 14.78], [-18.0, 2.84, 16.78], [0.0, 1.55, 16.78], [0.0, 0.0, 18.78], [-18.0, 4.14, 18.78], [-18.01, 2.9, 20.81], [-19.99, 1.61, 20.68], [-19.95, 5.56, 22.45], [-18.04, 4.01, 22.91], [-18.14, 1.02, 25.05], [-0.32, 1.36, 24.52], [-6.12, 2.79, 43.52], [-8.63, 1.29, 43.51], [-11.11, 2.8, 43.51], [-3.61, 1.3, 43.49], [-7.93, 3.0, 43.67], [-10.43, 1.09, 43.77], [-2.92, 2.95, 43.71], [-5.37, 1.11, 43.73], [-1.03, 0.13, 42.22], [-3.51, 3.98, 42.21], [-6.01, 0.14, 42.22], [-8.51, 3.97, 42.19], [-2.96, 0.18, 42.16], [-5.44, 3.97, 42.18], [-7.95, 0.1, 42.17], [-10.39, 3.97, 42.18], [-6.03, 2.99, 40.57], [-8.52, 1.12, 40.57], [-11.02, 3.0, 40.57], [-3.52, 1.12, 40.57], [-7.98, 3.03, 40.59], [-10.45, 1.12, 40.61], [-2.96, 2.95, 40.59], [-5.41, 1.12, 40.6], [-1.03, 0.16, 39.02], [-3.52, 3.96, 39.02], [-6.01, 0.17, 39.02], [-8.51, 3.96, 39.02], [-2.97, 0.18, 39.02], [-5.45, 3.98, 39.02], [-7.95, 0.1, 39.02], [-10.4, 3.99, 39.02], [-6.03, 3.0, 37.45], [-8.51, 1.12, 37.45], [-11.01, 3.01, 37.45], [-3.51, 1.11, 37.45], [-7.97, 3.02, 37.45], [-10.45, 1.14, 37.45], [-2.95, 2.95, 37.45], [-5.4, 1.14, 37.45], [-1.03, 0.16, 35.87], [-3.52, 3.96, 35.88], [-6.01, 0.17, 35.87], [-8.51, 3.96, 35.88], [-2.97, 0.18, 35.88], [-5.45, 3.98, 35.87], [-7.95, 0.1, 35.88], [-10.4, 3.99, 35.87], [-6.03, 3.0, 34.3], [-8.51, 1.12, 34.3], [-11.01, 3.01, 34.3], [-3.51, 1.11, 34.3], [-7.97, 3.02, 34.3], [-10.45, 1.14, 34.3], [-2.95, 2.95, 34.3], [-5.4, 1.14, 34.3], [-1.03, 0.16, 32.73], [-3.52, 3.96, 32.73], [-6.01, 0.17, 32.73], [-8.51, 3.96, 32.73], [-2.97, 0.18, 32.73], [-5.45, 3.98, 32.73], [-7.95, 0.1, 32.73], [-10.4, 3.99, 32.73], [-6.02, 3.0, 31.18], [-8.52, 1.14, 31.18], [-11.01, 3.01, 31.16], [-3.51, 1.13, 31.18], [-7.97, 3.04, 31.16], [-10.44, 1.14, 31.13], [-2.95, 2.96, 31.15], [-5.4, 1.15, 31.16], [-1.04, 0.16, 29.59], [-3.53, 4.0, 29.61], [-6.02, 0.17, 29.63], [-8.51, 4.01, 29.65], [-2.98, 0.2, 29.59], [-5.46, 3.99, 29.6], [-7.96, 0.15, 29.56], [-10.38, 4.0, 29.56], [-5.99, 2.99, 28.04], [-8.49, 1.25, 28.05], [-10.96, 3.02, 27.99], [-3.56, 1.19, 28.1], [-7.94, 3.14, 28.03], [-10.39, 1.16, 27.94], [-3.01, 3.0, 28.04], [-5.44, 1.13, 28.05], [-1.14, 0.27, 26.39], [-3.49, 3.84, 26.29], [-5.86, 0.09, 26.45], [-8.51, 4.28, 26.7], [-3.11, 0.38, 26.45], [-5.5, 3.88, 26.4], [-7.83, 0.32, 26.36], [-10.28, 4.12, 26.35], [-16.12, 2.79, 43.52], [-18.63, 1.29, 43.51], [-1.11, 2.8, 43.51], [-13.61, 1.3, 43.49], [-17.93, 3.0, 43.67], [-0.43, 1.09, 43.77], [-12.92, 2.95, 43.71], [-15.36, 1.11, 43.73], [-11.03, 0.13, 42.22], [-13.51, 3.98, 42.21], [-16.01, 0.14, 42.22], [-18.51, 3.97, 42.19], [-12.96, 0.18, 42.16], [-15.44, 3.97, 42.18], [-17.95, 0.1, 42.17], [-0.39, 3.97, 42.18], [-16.03, 2.99, 40.57], [-18.51, 1.12, 40.57], [-1.02, 3.0, 40.57], [-13.52, 1.12, 40.57], [-17.98, 3.03, 40.59], [-0.45, 1.12, 40.61], [-12.96, 2.95, 40.59], [-15.41, 1.12, 40.6], [-11.02, 0.16, 39.02], [-13.51, 3.96, 39.02], [-16.01, 0.17, 39.02], [-18.51, 3.96, 39.02], [-12.97, 0.18, 39.02], [-15.45, 3.98, 39.02], [-17.95, 0.1, 39.02], [-0.4, 3.99, 39.02], [-16.02, 3.0, 37.45], [-18.51, 1.12, 37.45], [-1.01, 3.01, 37.45], [-13.51, 1.11, 37.45], [-17.97, 3.02, 37.45], [-0.45, 1.14, 37.45], [-12.95, 2.95, 37.45], [-15.4, 1.14, 37.45], [-11.02, 0.16, 35.87], [-13.51, 3.96, 35.88], [-16.01, 0.17, 35.87], [-18.51, 3.96, 35.88], [-12.97, 0.18, 35.88], [-15.45, 3.98, 35.87], [-17.95, 0.1, 35.88], [-0.4, 3.99, 35.87], [-16.02, 3.0, 34.3], [-18.51, 1.12, 34.3], [-1.01, 3.01, 34.3], [-13.51, 1.11, 34.3], [-17.97, 3.02, 34.3], [-0.45, 1.14, 34.3], [-12.95, 2.95, 34.3], [-15.4, 1.14, 34.3], [-11.02, 0.16, 32.73], [-13.51, 3.96, 32.73], [-16.01, 0.17, 32.73], [-18.51, 3.96, 32.73], [-12.97, 0.18, 32.73], [-15.45, 3.98, 32.73], [-17.95, 0.1, 32.73], [-0.4, 3.99, 32.73], [-16.02, 2.98, 31.15], [-18.52, 1.11, 31.18], [-1.01, 3.01, 31.16], [-13.52, 1.1, 31.2], [-17.97, 3.01, 31.14], [-0.45, 1.14, 31.14], [-12.95, 2.92, 31.19], [-15.41, 1.12, 31.13], [-11.03, 0.17, 29.57], [-13.51, 3.92, 29.67], [-16.02, 0.11, 29.59], [-18.52, 3.94, 29.6], [-12.97, 0.12, 29.69], [-15.46, 3.92, 29.5], [-17.97, 0.08, 29.59], [-0.4, 3.98, 29.54], [-16.01, 2.89, 27.92], [-18.55, 1.08, 28.05], [-1.09, 3.02, 28.01], [-13.52, 0.99, 28.13], [-17.98, 2.97, 27.94], [-0.49, 1.15, 27.98], [-12.87, 2.78, 28.17], [-15.4, 1.05, 28.0], [-11.2, 0.26, 26.4], [-13.44, 3.88, 26.79], [-15.84, 5.68, 26.43], [-18.69, 4.07, 26.65], [-12.98, 5.6, 26.77], [-15.29, 3.8, 26.29], [-17.87, 5.67, 26.54], [-0.49, 4.07, 26.37]], "relaxed_positions_A": [[-16.0, 5.27, 7.21], [-14.0, 3.94, 6.63], [-14.0, 2.82, 8.72], [-16.0, 1.53, 8.77], [-16.0, 5.67, 10.81], [-14.0, 4.11, 10.76], [-14.0, 2.84, 12.78], [-16.0, 1.55, 12.78], [-16.0, 0.0, 14.78], [-14.0, 4.14, 14.78], [-14.0, 2.84, 16.78], [-16.0, 1.55, 16.78], [-16.0, 0.0, 18.78], [-14.0, 4.14, 18.78], [-13.88, 2.93, 20.83], [-15.89, 1.64, 20.66], [-15.78, 5.57, 22.39], [-13.92, 4.01, 22.91], [-16.65, 3.37, 24.85], [-16.0, 1.23, 24.49], [-12.0, 5.27, 7.21], [-10.0, 3.94, 6.63], [-10.0, 2.82, 8.72], [-12.0, 1.53, 8.77], [-12.0, 5.67, 10.81], [-10.0, 4.11, 10.76], [-10.0, 2.84, 12.78], [-12.0, 1.55, 12.78], [-12.0, 0.0, 14.78], [-10.0, 4.14, 14.78], [-10.0, 2.84, 16.78], [-12.0, 1.55, 16.78], [-12.0, 0.0, 18.78], [-10.0, 4.14, 18.78], [-9.97, 2.88, 20.81], [-11.93, 1.55, 20.78], [-12.12, 0.07, 22.83], [-9.96, 4.26, 22.79], [-10.29, 3.02, 24.76], [-12.12, 1.71, 24.79], [-8.01, 5.27, 7.21], [-6.0, 3.94, 6.63], [-6.0, 2.82, 8.72], [-8.0, 1.53, 8.77], [-8.0, 5.67, 10.81], [-6.0, 4.11, 10.76], [-6.0, 2.84, 12.78], [-8.0, 1.55, 12.78], [-8.0, 0.0, 14.78], [-6.0, 4.14, 14.78], [-6.0, 2.84, 16.78], [-8.0, 1.55, 16.78], [-8.0, 0.0, 18.78], [-6.0, 4.14, 18.78], [-5.98, 2.84, 20.79], [-7.97, 1.56, 20.81], [-7.95, 0.06, 22.85], [-5.98, 4.06, 22.87], [-5.86, 2.83, 24.93], [-8.04, 1.56, 25.02], [-4.01, 5.27, 7.21], [-2.0, 3.94, 6.63], [-2.0, 2.82, 8.72], [-4.0, 1.53, 8.77], [-4.0, 5.67, 10.81], [-2.0, 4.11, 10.76], [-2.0, 2.84, 12.78], [-4.0, 1.55, 12.78], [-4.0, 0.0, 14.78], [-2.0, 4.14, 14.78], [-2.0, 2.84, 16.78], [-4.0, 1.55, 16.78], [-4.0, 0.0, 18.78], [-2.0, 4.14, 18.78], [-1.97, 2.78, 20.75], [-3.99, 1.5, 20.86], [-3.91, 5.57, 22.83], [-1.89, 4.11, 22.69], [-1.58, 3.36, 24.93], [-4.26, 0.93, 25.16], [-0.01, 5.27, 7.21], [-18.0, 3.94, 6.63], [-18.0, 2.82, 8.72], [-0.0, 1.53, 8.77], [-20.0, 5.67, 10.81], [-18.0, 4.11, 10.76], [-18.0, 2.84, 12.78], [0.0, 1.55, 12.78], [0.0, 0.0, 14.78], [-18.0, 4.14, 14.78], [-18.0, 2.84, 16.78], [0.0, 1.55, 16.78], [0.0, 0.0, 18.78], [-18.0, 4.14, 18.78], [-17.91, 2.84, 20.77], [-19.92, 1.57, 20.73], [-19.86, 5.57, 22.58], [-17.81, 4.09, 22.78], [-18.26, 1.36, 25.26], [-0.48, 1.33, 24.56], [-6.27, 2.81, 43.55], [-8.78, 1.32, 43.54], [-11.27, 2.83, 43.55], [-3.76, 1.33, 43.52], [-8.08, 3.03, 43.7], [-10.58, 1.12, 43.81], [-3.07, 2.98, 43.74], [-5.52, 1.14, 43.77], [-1.18, 0.16, 42.26], [-3.66, 4.01, 42.24], [-6.16, 0.17, 42.26], [-8.66, 4.0, 42.23], [-3.12, 0.2, 42.19], [-5.59, 4.0, 42.21], [-8.1, 0.12, 42.21], [-10.55, 4.0, 42.21], [-6.18, 3.02, 40.61], [-8.67, 1.15, 40.6], [-11.17, 3.03, 40.6], [-3.67, 1.15, 40.6], [-8.13, 3.06, 40.62], [-10.6, 1.15, 40.64], [-3.11, 2.98, 40.63], [-5.56, 1.15, 40.64], [-1.18, 0.18, 39.06], [-3.67, 3.99, 39.06], [-6.17, 0.19, 39.06], [-8.67, 3.98, 39.06], [-3.12, 0.2, 39.06], [-5.6, 4.01, 39.06], [-8.11, 0.13, 39.06], [-10.55, 4.01, 39.06], [-6.18, 3.03, 37.48], [-8.67, 1.14, 37.48], [-11.17, 3.04, 37.48], [-3.67, 1.14, 37.48], [-8.12, 3.05, 37.48], [-10.6, 1.16, 37.48], [-3.11, 2.98, 37.48], [-5.55, 1.17, 37.48], [-1.18, 0.18, 35.91], [-3.67, 3.99, 35.91], [-6.17, 0.19, 35.91], [-8.67, 3.98, 35.91], [-3.12, 0.2, 35.91], [-5.6, 4.01, 35.91], [-8.11, 0.13, 35.91], [-10.55, 4.01, 35.91], [-6.18, 3.03, 34.34], [-8.67, 1.14, 34.34], [-11.17, 3.04, 34.34], [-3.67, 1.14, 34.34], [-8.12, 3.05, 34.34], [-10.6, 1.16, 34.34], [-3.11, 2.98, 34.34], [-5.55, 1.17, 34.34], [-1.18, 0.18, 32.76], [-3.67, 3.99, 32.76], [-6.17, 0.19, 32.76], [-8.67, 3.98, 32.76], [-3.12, 0.2, 32.76], [-5.6, 4.01, 32.76], [-8.11, 0.13, 32.76], [-10.55, 4.01, 32.76], [-6.18, 3.03, 31.2], [-8.68, 1.15, 31.19], [-11.17, 3.04, 31.16], [-3.66, 1.16, 31.21], [-8.12, 3.06, 31.19], [-10.59, 1.16, 31.17], [-3.11, 2.99, 31.2], [-5.56, 1.17, 31.2], [-1.19, 0.19, 29.63], [-3.66, 4.02, 29.64], [-6.16, 0.18, 29.64], [-8.68, 4.02, 29.65], [-3.13, 0.23, 29.64], [-5.59, 4.0, 29.63], [-8.1, 0.17, 29.59], [-10.56, 4.0, 29.55], [-6.12, 3.0, 28.07], [-8.66, 1.25, 28.05], [-11.17, 3.02, 27.93], [-3.66, 1.21, 28.12], [-8.06, 3.14, 28.06], [-10.55, 1.15, 27.97], [-3.12, 3.02, 28.09], [-5.54, 1.14, 28.09], [-1.2, 0.25, 26.44], [-3.56, 3.88, 26.34], [-5.97, 0.09, 26.48], [-8.61, 4.25, 26.67], [-3.21, 0.35, 26.49], [-5.58, 3.88, 26.44], [-7.93, 0.33, 26.38], [-10.39, 4.07, 26.35], [-16.27, 2.81, 43.55], [-18.78, 1.32, 43.54], [-1.27, 2.83, 43.55], [-13.76, 1.33, 43.52], [-18.08, 3.03, 43.7], [-0.59, 1.12, 43.81], [-13.07, 2.98, 43.74], [-15.52, 1.14, 43.77], [-11.18, 0.16, 42.26], [-13.66, 4.01, 42.24], [-16.16, 0.17, 42.26], [-18.66, 4.0, 42.23], [-13.12, 0.2, 42.19], [-15.59, 4.0, 42.21], [-18.1, 0.12, 42.21], [-0.55, 4.0, 42.21], [-16.18, 3.02, 40.61], [-18.67, 1.15, 40.6], [-1.17, 3.03, 40.6], [-13.67, 1.15, 40.6], [-18.13, 3.06, 40.62], [-0.61, 1.15, 40.64], [-13.11, 2.98, 40.63], [-15.56, 1.15, 40.64], [-11.18, 0.18, 39.06], [-13.67, 3.99, 39.06], [-16.17, 0.19, 39.06], [-18.66, 3.98, 39.06], [-13.12, 0.2, 39.06], [-15.6, 4.01, 39.06], [-18.11, 0.13, 39.06], [-0.55, 4.01, 39.06], [-16.18, 3.03, 37.48], [-18.67, 1.14, 37.48], [-1.17, 3.04, 37.48], [-13.67, 1.14, 37.48], [-18.12, 3.05, 37.48], [-0.6, 1.16, 37.48], [-13.11, 2.98, 37.48], [-15.55, 1.17, 37.48], [-11.18, 0.18, 35.91], [-13.67, 3.99, 35.91], [-16.17, 0.19, 35.91], [-18.66, 3.98, 35.91], [-13.12, 0.2, 35.91], [-15.6, 4.01, 35.91], [-18.11, 0.13, 35.91], [-0.55, 4.01, 35.91], [-16.18, 3.03, 34.34], [-18.67, 1.14, 34.34], [-1.17, 3.04, 34.34], [-13.67, 1.14, 34.34], [-18.12, 3.05, 34.34], [-0.6, 1.16, 34.34], [-13.11, 2.98, 34.34], [-15.55, 1.17, 34.34], [-11.18, 0.18, 32.76], [-13.67, 3.99, 32.76], [-16.17, 0.19, 32.76], [-18.66, 3.98, 32.76], [-13.12, 0.2, 32.76], [-15.6, 4.01, 32.76], [-18.11, 0.13, 32.76], [-0.55, 4.01, 32.76], [-16.17, 3.02, 31.18], [-18.67, 1.15, 31.22], [-1.17, 3.04, 31.19], [-13.66, 1.13, 31.21], [-18.12, 3.05, 31.22], [-0.6, 1.17, 31.2], [-13.1, 2.96, 31.19], [-15.55, 1.16, 31.2], [-11.19, 0.18, 29.57], [-13.64, 3.94, 29.57], [-16.17, 0.16, 29.64], [-18.68, 3.99, 29.67], [-13.11, 0.15, 29.71], [-15.59, 3.97, 29.58], [-18.11, 0.12, 29.68], [-0.57, 4.02, 29.62], [-16.22, 2.97, 28.02], [-18.7, 1.12, 28.14], [-1.18, 3.06, 28.04], [-13.68, 0.98, 28.09], [-18.17, 3.02, 28.13], [-0.64, 1.18, 28.06], [-13.08, 2.79, 28.04], [-15.56, 1.14, 28.08], [-11.36, 0.18, 26.39], [-13.73, 3.77, 26.49], [-16.08, 5.82, 26.53], [-18.7, 3.97, 26.54], [-13.12, 5.45, 26.86], [-15.65, 3.92, 26.37], [-18.08, 5.77, 26.63], [-0.59, 4.06, 26.43]], "largest_force_eV_per_A": 0.051}, "notes_on_the_results": {"warnings": ["The joined cell has rearranged, moving an atom of Al in AlInP₂ by 2.7 Å, and another search could end elsewhere."]}, "run_times": ["structure search with the learned potential PET-MAD and D3 (292 atoms): 1,155 s on 16 vCPUs (AMD EPYC).", "r²SCAN+rVV10 potentials and edges of a bulk crystal in our DFT code, 2 runs (4 to 8 atoms): 5 to 8 s each on 16 vCPUs (AMD EPYC, Intel Xeon).", "HSE06 band edges of a bulk crystal in our DFT code, 2 runs (4 to 8 atoms): 7 to 14 s each on 16 vCPUs (AMD EPYC, Intel Xeon).", "r²SCAN+rVV10 relaxation of a slab in our DFT code, 2 runs (292 atoms): 2,338 to 2,398 s each on 60 vCPUs (Intel Xeon).", "r²SCAN+rVV10 single point of a slab in our DFT code, 2 runs (292 atoms): 237 to 373 s each on 60 vCPUs (Intel Xeon).", "r²SCAN+rVV10 relaxation of a slab in our DFT code, 3 runs (100 to 192 atoms): 58 to 374 s each on 16 vCPUs (AMD EPYC).", "r²SCAN+rVV10 single point of a slab in our DFT code, 3 runs (100 to 192 atoms): 59 to 194 s each on 16 vCPUs (AMD EPYC)."]}